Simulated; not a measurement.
{"material": "amorphous Ge₂₃Sb₁₇Te₆₀", "family": "chalcogenide glasses", "design": {"Ge": 23, "As": 0, "Sb": 17, "Si": 0, "Ga": 0, "chalcogens": {"Te": 100}}, "nominal_atomic_percent": {"Ge": 23, "Sb": 17, "Te": 60.0}, "method": "One small cell of this glass, which a learned potential quenched from the melt. r²SCAN-D3 in the DFT code relaxed the atoms without spin, in a cell whose volume the potential had set, and HSE06 was run on the result. A gap lies between a cell's highest filled and lowest empty levels at Γ. The gap without tail states leaves about four orbitals per hundred atoms out of each band. The formation energy is from the elements' crystals, with no correction. The quench is many orders of magnitude faster than any real melt's, and the glass has no hydrogen or pores, so a deposited film may be denser or lighter. This composition may crystallise or unmix when it is really melted. In tests r²SCAN-D3 lowered the potential's resting cells by 20 to 75 meV/atom, so the potential's structures are approximate.", "check_against_measurements": "None of these values has been checked against measurements.", "atoms_in_the_cell": {"Ge": 19, "Sb": 14, "Te": 49}, "shows_crystalline_order": false, "formation_energy_ev_per_atom": 0.015, "r2scan_gap_ev": 0.588, "r2scan_gap_without_tail_states_ev": 1.015, "hse06_gap_ev": 0.807, "hse06_gap_without_tail_states_ev": 1.295, "relaxation": {"converged": true, "steps": 15, "energy_change_ev": -3.151, "largest_force_left_ev_per_angstrom": 0.046}, "structure_from_the_learned_potential": {"cubic_cell_side_angstrom": 13.945, "positions_angstrom": {"Ge": [[8.406, 1.704, 5.411], [10.865, 10.428, 5.855], [3.207, 11.242, 3.949], [6.925, 11.127, 4.268], [0.963, 11.39, 11.785], [7.145, 13.38, 1.651], [1.341, 6.002, 13.537], [0.267, 1.213, 4.239], [6.131, 2.163, 9.438], [3.257, 13.716, 9.221], [6.157, 5.851, 10.065], [12.095, 0.573, 12.482], [4.465, 0.37, 12.713], [2.525, 7.318, 2.906], [6.306, 8.688, 2.995], [0.046, 9.624, 3.936], [2.344, 3.31, 2.626], [11.873, 8.504, 13.476], [11.472, 4.74, 13.089]], "Sb": [[2.571, 4.673, 9.085], [13.353, 6.901, 10.039], [7.554, 7.161, 13.358], [12.07, 12.257, 9.241], [9.709, 4.133, 9.731], [0.617, 13.239, 1.165], [6.138, 4.616, 2.777], [9.888, 6.515, 2.785], [11.348, 6.536, 6.275], [11.238, 2.381, 2.163], [3.488, 8.722, 10.221], [1.041, 4.142, 6.555], [8.377, 12.489, 7.646], [7.661, 8.114, 9.72]], "Te": [[5.053, 12.187, 5.761], [0.993, 11.347, 5.583], [1.486, 11.744, 9.208], [3.264, 0.934, 6.878], [0.566, 8.71, 12.159], [2.616, 0.649, 3.09], [11.182, 12.979, 6.588], [8.594, 1.682, 8.161], [8.621, 13.303, 3.962], [1.447, 9.83, 1.754], [6.044, 2.467, 4.795], [5.673, 1.512, 0.829], [8.9, 4.612, 0.967], [8.792, 5.787, 7.655], [3.58, 4.916, 4.317], [5.471, 11.346, 1.696], [12.527, 4.596, 7.969], [5.189, 4.621, 7.908], [4.068, 8.7, 4.66], [4.01, 6.276, 11.58], [12.545, 11.951, 12.95], [1.862, 7.362, 8.265], [0.102, 4.551, 11.572], [7.258, 3.823, 11.39], [13.723, 3.7, 3.336], [11.985, 8.926, 7.699], [12.719, 6.342, 1.02], [9.681, 1.15, 13.335], [0.352, 7.18, 4.716], [3.087, 12.081, 13.25], [0.449, 1.273, 6.931], [11.492, 10.013, 3.348], [3.069, 3.878, 0.227], [5.446, 8.711, 8.108], [8.352, 9.725, 6.279], [5.141, 7.198, 1.043], [9.439, 11.648, 10.102], [10.325, 3.341, 4.703], [10.565, 6.892, 11.585], [12.303, 1.064, 9.966], [9.12, 12.482, 0.14], [5.487, 12.266, 9.408], [7.38, 6.547, 4.469], [6.696, 13.759, 11.387], [3.026, 1.746, 10.96], [0.06, 1.775, 13.774], [9.021, 8.783, 1.208], [6.65, 9.533, 11.979], [12.287, 13.726, 3.08]]}}, "structure_relaxed_by_dft": {"cubic_cell_side_angstrom": 13.945, "positions_angstrom": {"Ge": [[8.049, 1.769, 5.145], [10.711, 10.588, 6.163], [3.209, 11.348, 3.701], [7.059, 10.95, 4.336], [1.054, 11.381, 11.58], [7.383, 13.122, 1.714], [1.36, 6.008, 13.713], [0.151, 0.591, 4.596], [6.019, 2.175, 9.19], [3.519, 13.379, 8.952], [6.431, 5.822, 10.184], [12.185, 0.607, 12.404], [3.795, 0.523, 12.896], [2.018, 7.181, 2.811], [6.326, 8.674, 2.975], [13.714, 9.762, 4.019], [2.144, 3.206, 2.882], [12.42, 8.659, 13.867], [11.3, 4.974, 12.969]], "Sb": [[2.727, 4.831, 9.266], [13.326, 7.086, 10.125], [7.325, 7.232, 13.316], [11.934, 12.453, 9.308], [9.762, 3.867, 10.014], [0.592, 13.146, 1.12], [5.691, 4.737, 2.456], [9.657, 6.249, 2.779], [11.32, 6.85, 6.326], [11.683, 2.264, 1.89], [3.975, 8.806, 10.437], [1.269, 4.381, 6.764], [8.129, 12.949, 7.855], [7.86, 8.173, 9.602]], "Te": [[4.915, 11.706, 5.824], [0.868, 11.615, 5.449], [1.484, 11.614, 8.996], [3.81, 0.454, 6.544], [0.724, 8.753, 12.118], [2.571, 0.514, 3.079], [11.145, 13.141, 6.6], [8.672, 2.014, 8.052], [8.625, 13.252, 4.051], [0.754, 9.852, 1.654], [5.762, 2.15, 3.902], [6.571, 1.438, 0.696], [8.909, 4.634, 0.658], [8.989, 5.6, 7.79], [3.488, 5.056, 4.296], [5.503, 11.379, 1.642], [12.593, 4.84, 7.855], [5.411, 4.68, 7.972], [3.72, 8.66, 4.317], [4.331, 6.268, 11.708], [12.547, 11.935, 12.518], [2.021, 7.49, 8.551], [0.239, 4.73, 11.459], [7.225, 3.565, 11.353], [13.641, 3.432, 3.807], [12.116, 9.15, 7.848], [12.826, 6.144, 1.053], [9.747, 1.07, 13.502], [0.315, 7.402, 5.003], [3.068, 11.788, 13.131], [1.12, 1.611, 7.123], [11.133, 9.918, 3.704], [2.906, 3.842, 0.492], [5.484, 8.392, 8.099], [8.26, 9.997, 6.728], [4.995, 7.446, 0.998], [9.282, 12.21, 10.273], [10.158, 3.18, 4.226], [10.744, 7.327, 11.801], [12.387, 1.249, 9.887], [9.317, 12.291, 0.101], [5.747, 12.186, 9.581], [7.235, 6.247, 4.366], [6.329, 0.054, 12.143], [2.793, 1.369, 10.502], [0.238, 1.735, 13.645], [8.877, 8.671, 1.246], [6.736, 9.64, 11.863], [12.059, 13.465, 2.593]]}}, "run_times": ["a learned potential's quench at 0.5 K/ps in LAMMPS, 4 melts to a run, 4 runs (400 atoms): 5,783 to 6,894 s each on 4 vCPUs (AMD EPYC).", "a learned potential's quench of 6 small cells in LAMMPS (82 atoms): 272 s on 4 vCPUs (AMD EPYC).", "r²SCAN-D3 relaxation, 6 runs (80 to 83 atoms): 145 to 365 s each on 16 vCPUs (AMD EPYC, Intel Xeon).", "r²SCAN-D3 single point, 6 runs (80 to 83 atoms): 11 to 34 s each on 16 vCPUs (AMD EPYC, Intel Xeon).", "HSE06 single point, 6 runs (80 to 83 atoms): 31 to 51 s each on 16 vCPUs (AMD EPYC, Intel Xeon)."]}